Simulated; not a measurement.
{"material": "P6₃/mmc MoTe₂(0001) on I4₁/amd YVO₄(100)", "family": "junctions of semiconductors and insulators", "design": {"substrate": "YVO4", "film": "MoTe2", "fit": 1}, "method": "One abrupt interface between two stoichiometric slabs in vacuum, at 0 K, with the film strained to the substrate. Indices are on the axes of each space group's standard setting. Each crystal was relaxed beforehand in r²SCAN+rVV10 in VASP. The learned potential PET-MAD ranked its faces and endings, and with D3 chose the arrangement, and but for magnetic metals and some other magnets set the film's thinning and inner displacements and each slab's far face, which DFT holds as they are. r²SCAN+rVV10 in our DFT code (PAW, 480 eV, dipole correction) relaxed up to 6 Å on each side of the interface, and the same atoms of each slab alone, for up to three pairs of endings. The values are those of the pair with the highest work of separation less the cost of its two cuts, which is the potential's less what the bare slabs gain in DFT. Band edges are those of the unstrained bulk crystals in HSE06, plus any spin–orbit shift from r²SCAN in VASP, lined up by the atoms' potentials in each slab's middle, and followed to the interface along any field there.", "check_against_measurements": {"summary": "The valence offsets were compared with published measurements on 103 pairs, whatever face was measured, and the conduction offsets on 40, many of them derived from measured gaps. They were 0.91 and 0.93 eV off (root mean square). Half of the valence offsets were within 0.38 eV, but 19 missed by over 1 eV, and the worst by 3.9 eV. Sorted afterwards, those with a face that is said to be made neutral by a partly filled plane, or with a warning of a field, did no better than predicting no change, and those with a gap of over 6 eV were about 1.2 eV off. The work and the dipole are unchecked. About a fifth of the library was added after this comparison: most of its magnets, ordered alloys and semimetals, every crystal of over 24 atoms, and those with Pr, Nd or a noble gas.", "properties": {"valence offset": {"bar": "missed, with a mean error in a change of 0.92 eV, against a bar of 0.35 and 1.76 for predicting no change", "least_change_taken_as_resolved": "0.95 eV"}, "conduction offset": {"bar": "missed, with a mean error in a change of 0.70 eV, against a bar of 0.35 and 1.42 for predicting no change", "least_change_taken_as_resolved": "0.95 eV"}}}, "known_limit": "Our DFT code often warns that a k-mesh, which is shifted off Γ, lacks the crystal's symmetry. For 107 bulk crystals with that warning, the HSE06 gaps were within 0.1 eV of VASP's. Its effect on the slabs is untested.", "warnings": ["Nothing tests how far the two crystals would react in time, or whether this interface could be grown. Other faces, endings or oxygen contents can give very different values."], "substrate": {"formula": "YVO4", "space_group": "I4_1/amd", "lattice_lengths_A": [7.104, 7.104, 6.284], "face": "(100)", "cells_in_the_ending": 1, "outer_planes_before_relaxing": "O₂, Y₂V₂O₄ at 1.3 Å, O₂ at 2.6 Å", "on_the_relaxed_bare_face": "each element's outermost atom lies at a depth of 0.0 Å for O, 1.2 Å for V and 1.3 Å for Y", "hse06_gap_eV": 4.45, "r2scan_rvv10_gap_without_spin_orbit_coupling_eV": 3.3, "spin_orbit_coupling_included": true, "bare_ionisation_energy_eV": 8.65, "bare_electron_affinity_eV": 4.2}, "film": {"formula": "MoTe2", "space_group": "P6_3/mmc", "lattice_lengths_A": [3.546, 3.546, 14.239], "face": "(0001)", "cells_in_the_ending": 1, "outer_planes_before_relaxing": "Te, Mo at 1.8 Å", "on_the_relaxed_bare_face": "each element's outermost atom lies at a depth of 0.0 Å for Te and 1.8 Å for Mo", "note": "The lattice lengths are the unstrained crystal's, and the bare levels the strained film's.", "hse06_gap_eV": 1.21, "r2scan_rvv10_gap_without_spin_orbit_coupling_eV": 0.9, "spin_orbit_coupling_included": true, "bare_ionisation_energy_eV": 5.17, "bare_electron_affinity_eV": 3.97}, "fit": "4 cells of MoTe₂(0001) on 1 of YVO₄(100), with [1-100] along [001], in 44.6 Å² and 120 atoms; the film is strained by +2.3% and +0.2% in the plane and −0.8% along its normal", "values": {"valence_offset_eV": 3.24, "conduction_offset_eV": -0.01, "work_of_separation_J_per_m2": 0.38, "shortest_distance_across_A": 3.12, "interface_dipole_eV": -0.24, "alignment": "between types I and II, as the two conduction edges are nearly level"}, "standard_errors": {}, "definitions": {"valence_offset_eV": "The film's valence edge less the substrate's.", "conduction_offset_eV": "The film's conduction edge less the substrate's.", "work_of_separation_J_per_m2": "The energy to part the interface into two relaxed slabs, with the film still strained.", "shortest_distance_across_A": "The shortest distance between an atom of the substrate and one of the film.", "interface_dipole_eV": "How far joining raises the film's levels against the substrate's, from where a common vacuum level puts them."}, "search": ["the learned potential PET-MAD, with D3's dispersion, relaxed 32 placings, and has a work of separation of 0.44 J/m² for this one", "YVO₄ ends, before relaxing and in one cell of its face, in O₂, Y₂V₂O₄ at 1.3 Å, O₂ at 2.6 Å", "MoTe₂ ends, before relaxing and in one cell of its face, in Te, Mo at 1.8 Å"], "other_endings": [], "bonding": "shortest distance across 3.12 Å (Te–O, the film's atom first); contacts within 1.17 times their covalent radii and 0.7 Å of both atoms' shortest: Te–Y 2.2 per nm² at 3.83 Å", "structure": {"cell_A": [[6.284, 0.0, 0.0], [0.0, 7.104, 0.0], [0.0, 0.0, 60.48]], "symbols": "O O Y Y V V O O O O O O O O Y Y V V O O O O O O O O Y Y V V O O O O O O O O Y Y V V O O O O O O O O Y Y V V O O O O O O O O Y Y V V O O O O O O Te Mo Te Te Mo Te Te Mo Te Te Mo Te Te Mo Te Te Mo Te Te Mo Te Te Mo Te Te Mo Te Te Mo Te Te Mo Te Te Mo Te Te Mo Te Te Mo Te Te Mo Te Te Mo Te", "substrate_atoms": 72, "positions_from_the_learned_potential_A": [[5.12, 3.55, 6.55], [5.88, 0.0, 6.56], [1.53, 7.1, 7.88], [3.18, 3.55, 7.88], [6.28, 3.55, 7.74], [4.73, 7.1, 7.74], [1.14, 2.25, 7.69], [3.58, 1.3, 7.69], [1.14, 4.85, 7.68], [3.58, 5.8, 7.69], [5.78, 7.1, 9.12], [5.22, 3.55, 9.12], [2.04, 7.1, 10.06], [2.68, 3.55, 10.06], [4.73, 3.55, 11.34], [6.27, 7.1, 11.34], [3.14, 7.1, 11.37], [1.58, 3.55, 11.37], [4.23, 5.8, 11.38], [0.48, 4.86, 11.37], [4.23, 1.31, 11.37], [0.49, 2.24, 11.37], [2.67, 3.55, 12.67], [2.05, 0.0, 12.67], [5.19, 3.55, 13.6], [5.81, 0.0, 13.6], [1.57, 0.0, 14.91], [3.14, 3.55, 14.91], [0.0, 3.55, 14.91], [4.71, 0.0, 14.91], [1.09, 2.24, 14.91], [3.62, 1.31, 14.91], [1.09, 4.87, 14.91], [3.62, 5.79, 14.91], [5.81, 0.0, 16.22], [5.19, 3.55, 16.22], [2.05, 0.0, 17.15], [2.67, 3.55, 17.15], [4.71, 3.55, 18.46], [0.0, 0.0, 18.46], [3.14, 0.0, 18.46], [1.57, 3.55, 18.46], [4.24, 5.79, 18.46], [0.48, 4.87, 18.46], [4.24, 1.31, 18.46], [0.48, 2.24, 18.46], [2.67, 3.55, 19.78], [2.05, 0.0, 19.78], [5.19, 3.55, 20.7], [5.81, 0.0, 20.7], [1.58, 0.0, 22.0], [3.13, 3.55, 21.99], [6.28, 3.55, 22.0], [4.72, 0.0, 22.01], [1.08, 2.24, 22.01], [3.63, 1.31, 22.01], [1.09, 4.86, 22.01], [3.63, 5.8, 22.01], [5.82, 7.1, 23.33], [5.17, 3.56, 23.32], [2.08, 7.09, 24.25], [2.63, 3.55, 24.25], [4.69, 3.55, 25.48], [0.02, 7.1, 25.49], [3.13, 7.1, 25.62], [1.58, 3.55, 25.61], [4.26, 5.8, 25.7], [0.45, 4.85, 25.68], [4.26, 1.3, 25.69], [0.45, 2.24, 25.68], [2.74, 3.54, 26.82], [1.97, 7.1, 26.82], [4.69, 5.29, 53.93], [5.74, 3.52, 52.15], [4.69, 5.29, 50.37], [5.76, 3.52, 46.97], [4.7, 5.3, 45.19], [5.76, 3.53, 43.41], [4.7, 5.3, 39.92], [5.76, 3.52, 38.14], [4.7, 5.3, 36.35], [5.78, 3.54, 32.87], [4.72, 5.32, 31.1], [5.77, 3.54, 29.31], [4.69, 1.74, 53.93], [5.74, 7.07, 52.15], [4.69, 1.74, 50.37], [5.76, 7.07, 46.97], [4.7, 1.75, 45.19], [5.76, 7.08, 43.41], [4.7, 1.75, 39.92], [5.76, 7.08, 38.14], [4.7, 1.75, 36.35], [5.77, 7.09, 32.88], [4.73, 1.77, 31.1], [5.79, 7.09, 29.32], [1.55, 7.07, 53.93], [2.6, 5.3, 52.15], [1.54, 7.07, 50.37], [2.62, 5.3, 46.97], [1.56, 7.08, 45.19], [2.62, 5.3, 43.41], [1.56, 7.08, 39.92], [2.61, 5.3, 38.14], [1.56, 7.08, 36.35], [2.64, 5.32, 32.88], [1.59, 7.09, 31.11], [2.64, 5.33, 29.34], [1.55, 3.52, 53.93], [2.6, 1.74, 52.15], [1.54, 3.52, 50.37], [2.62, 1.75, 46.97], [1.56, 3.53, 45.19], [2.62, 1.75, 43.41], [1.56, 3.52, 39.92], [2.61, 1.75, 38.14], [1.56, 3.52, 36.35], [2.64, 1.77, 32.88], [1.59, 3.55, 31.1], [2.64, 1.76, 29.35]], "relaxed_positions_A": [[5.12, 3.55, 6.55], [5.88, 0.0, 6.56], [1.53, 7.1, 7.88], [3.18, 3.55, 7.88], [6.28, 3.55, 7.74], [4.73, 7.1, 7.74], [1.14, 2.25, 7.69], [3.58, 1.3, 7.69], [1.14, 4.85, 7.68], [3.58, 5.8, 7.69], [5.78, 7.1, 9.12], [5.22, 3.55, 9.12], [2.04, 7.1, 10.06], [2.68, 3.55, 10.06], [4.73, 3.55, 11.34], [6.27, 7.1, 11.34], [3.14, 7.1, 11.37], [1.58, 3.55, 11.37], [4.23, 5.8, 11.38], [0.48, 4.86, 11.37], [4.23, 1.31, 11.37], [0.49, 2.24, 11.37], [2.67, 3.55, 12.67], [2.05, 0.0, 12.67], [5.19, 3.55, 13.6], [5.81, 0.0, 13.6], [1.57, 0.0, 14.91], [3.14, 3.55, 14.91], [0.0, 3.55, 14.91], [4.71, 0.0, 14.91], [1.09, 2.24, 14.91], [3.62, 1.31, 14.91], [1.09, 4.87, 14.91], [3.62, 5.79, 14.91], [5.81, 0.0, 16.22], [5.19, 3.55, 16.22], [2.05, 0.0, 17.15], [2.67, 3.55, 17.15], [4.71, 3.55, 18.46], [0.0, 0.0, 18.46], [3.14, 0.0, 18.46], [1.57, 3.55, 18.46], [4.24, 5.79, 18.46], [0.48, 4.87, 18.46], [4.24, 1.31, 18.46], [0.48, 2.24, 18.46], [2.67, 3.55, 19.78], [2.05, 0.0, 19.78], [5.19, 3.55, 20.7], [5.81, 0.0, 20.7], [1.58, -0.0, 22.02], [3.14, 3.55, 22.02], [6.28, 3.55, 22.01], [4.72, -0.0, 22.01], [1.09, 2.24, 22.0], [3.63, 1.31, 22.0], [1.09, 4.86, 22.0], [3.63, 5.79, 22.0], [5.81, 7.1, 23.33], [5.19, 3.55, 23.33], [2.08, 7.1, 24.23], [2.65, 3.55, 24.23], [4.7, 3.55, 25.52], [0.03, 7.1, 25.53], [3.14, 7.1, 25.59], [1.59, 3.55, 25.59], [4.27, 5.79, 25.67], [0.46, 4.86, 25.66], [4.27, 1.3, 25.67], [0.46, 2.24, 25.66], [2.74, 3.55, 26.8], [2.0, 7.1, 26.8], [4.67, 5.31, 53.95], [5.72, 3.54, 52.18], [4.66, 5.31, 50.4], [5.74, 3.54, 47.0], [4.68, 5.32, 45.22], [5.74, 3.55, 43.44], [4.68, 5.32, 39.94], [5.74, 3.54, 38.16], [4.68, 5.32, 36.38], [5.75, 3.54, 32.88], [4.7, 5.32, 31.1], [5.75, 3.54, 29.31], [4.67, 1.76, 53.95], [5.72, 7.09, 52.18], [4.66, 1.76, 50.4], [5.74, 7.09, 47.0], [4.68, 1.77, 45.22], [5.74, 7.1, 43.44], [4.68, 1.77, 39.94], [5.74, 7.1, 38.16], [4.68, 1.77, 36.38], [5.75, 7.1, 32.88], [4.7, 1.77, 31.1], [5.77, 7.1, 29.32], [1.52, 7.09, 53.95], [2.58, 5.32, 52.18], [1.52, 7.09, 50.4], [2.6, 5.32, 47.0], [1.54, 7.1, 45.22], [2.6, 5.32, 43.44], [1.54, 7.1, 39.94], [2.59, 5.32, 38.16], [1.54, 7.1, 36.38], [2.62, 5.32, 32.89], [1.56, 7.1, 31.12], [2.61, 5.33, 29.35], [1.52, 3.54, 53.95], [2.58, 1.76, 52.18], [1.52, 3.54, 50.4], [2.6, 1.77, 47.0], [1.54, 3.55, 45.22], [2.6, 1.77, 43.44], [1.54, 3.54, 39.94], [2.59, 1.77, 38.16], [1.54, 3.54, 36.38], [2.62, 1.77, 32.89], [1.56, 3.55, 31.11], [2.61, 1.76, 29.35]], "largest_force_eV_per_A": 0.05}, "run_times": ["structure search with the learned potential PET-MAD and D3 (120 atoms): 148 s on 16 vCPUs (Intel Xeon).", "r²SCAN+rVV10 potentials and edges of a bulk crystal in our DFT code, 2 runs (6 to 12 atoms): 4 to 9 s each on 16 vCPUs (AMD EPYC).", "HSE06 band edges of a bulk crystal in our DFT code, 2 runs (6 to 12 atoms): 21 to 31 s each on 16 vCPUs (Intel Xeon).", "r²SCAN+rVV10 relaxation of a slab in our DFT code, 3 runs (48 to 120 atoms): 38 to 763 s each on 16 vCPUs (AMD EPYC).", "r²SCAN+rVV10 single point of a slab in our DFT code, 3 runs (48 to 120 atoms): 28 to 522 s each on 16 vCPUs (AMD EPYC, Intel Xeon)."]}